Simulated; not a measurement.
{"reaction": "RhCl(CO)2 + (CH3)3CNH2 → Rh((CH3)3CNH)(CO)2 + HCl", "what": "Protolysis in the gas: the (CH3)3CNH of (CH3)3CNH2 takes the place of Cl on Rh, and that leaves with its H.", "about": "One reaction of two uncharged molecules in the gas. The first is a precursor for atomic layer or chemical vapour deposition, a fragment of one or the product of its earlier exchanges, and the other a co-reactant, etchant, by-product or radical that it may meet. Such reactions run where doses overlap, and are only analogues of those on a surface. The reaction was listed by rule, so the same pair may react faster in another way, and its molecules may never have been made. Each is taken as a monomer, though some, such as BH3 and many of Al's, dimerise. Formulas show which atoms are joined, and no multiple bonds.", "method": {"program": "PySCF 2.15.1, in Gaussian basis sets with density fitting. Elements beyond Kr have scalar-relativistic core potentials, and lighter ones no relativity.", "search": "The learned potential OrbMol-v2 searched each molecule's shapes, conformers and spins. It sought the path from random guesses with the bonds half made, and by drawing the free molecules together, and followed each saddle down on both sides. Isomers of one complex are taken to interconvert freely.", "structures": "The lowest few forms of each molecule and the lowest path's saddles were relaxed in ωB97X-D3(BJ), in def2-TZVP with def2-SVP on C and H. So were that path's intermediates, and the reactants' complex and the deepest one where the potential binds them by over 34 kJ/mol, in one whole spin. That functional also gave the harmonic vibrations (by finite differences), the dipoles, the Mayer bond orders and the Hirshfeld charges, whose free atoms are spherical, spin-restricted Hartree–Fock ones.", "energies": "Single points on those structures in def2-TZVPD, with no counterpoise correction. ωB97M-V is the main method, and each molecule has the spin that is lowest in it. Open shells are unrestricted, and so is a singlet saddle, pair's complex or molecule with a partly filled d shell, where ωB97X-D3(BJ) finds that lower. Those states were tested for stability only in that functional, from which the others start. The d⁰ molecules of Cr, Ru and Os were tested too, unless a doubt says otherwise, but are taken as open shells only where all four functionals prefer that by 8 kJ/mol or more, since exact exchange favours it. Other singlet molecules are restricted and untested. r²SCAN has no exact exchange, and usually puts barriers too low. Spin–orbit coupling is left out, but for the levels of free O, OH and halogen atoms, which are from separate first-order PBE0 runs in our DFT code.", "CCSD(T)": "On restricted Hartree–Fock orbitals with a frozen core, in def2-TZVPP, plus MP2's change on going to def2-QZVPP. It isn't extrapolated to a complete basis. Transition metals' outer s and p shells, and the d shells of Ga to Br and In to I, are correlated in these valence bases with no counterpoise correction, which overbinds their saddles and complexes (by up to 26 kJ/mol, or 39%, in a few tests in MP2).", "thermal_terms": "Ideal gases at 1 bar, of rigid rotors with unscaled harmonic vibrations, each in one conformer. The entropy of modes under about 100 cm⁻¹ is damped by Grimme's formula. All the methods share these terms.", "rates": "Transition-state theory from the free reactants over each saddle, with Eckart's tunnelling. That is in series with their meeting, as hard spheres 5 Å across, and with the products' parting, by detailed balance with such a meeting (or for a single product, with its falling apart at kT/h). They're forward rates, in the limit of high pressure, with any complex in a steady state. An error of 10 kJ/mol changes one eightfold at 300 °C. The shared entropies' error can be tenfold too, and isn't in the spread."}, "known_errors": ["Against measurements on small molecules, ωB97M-V missed three of our five marks. Its reaction enthalpies are off by 7 kJ/mol on average (8%) in 27 cases with no transition metal, which passed, and by 20 (24%) in 14 with one, which missed. Its 16 rates of abstraction are off threefold on average, which passed. Its 12 other rates are off twentyfold, and their changes between like cases by 106%, which missed. The worst are its only two of transition metals: Ti(NMe2)4 with NH3 is ten million times too slow, for no known reason, and Fe(CO)4 with H2, which changes spin, 20,000 times too fast. Its 20 activation energies are off by 7 kJ/mol (42%), which missed. In that order CCSD(T), which lacks that Ti case, is off by 6%, 16%, elevenfold, eightfold and 21%. Four more cases have no calculated rate. Nearly all the rates are of silanes and germanes, and none is of Mo, W, Ru, Rh or Ir, nor of an exchange between centres, a silylation, an addition to an oxo or a transfer of O.", "In 47 random cases with a rate, most of them small, a separate search from other random starts gave one over ten times higher in 1 (2%), by 300,000 times, and over ten times lower in 2.", "DFT refines only the potential's lowest saddle for a stage, unless that fails. "], "molecules": {"RhCl(CO)2": {"spin": "singlet", "reacting_bonds": ["Rh–Cl 2.24 Å, order 0.84"], "charges_e": ["Rh +0.27"], "dipole_D": 3.4, "symmetry_number": 1}, "(CH3)3CNH2": {"spin": "singlet", "reacting_bonds": ["H–N 1.02 Å, order 0.99"], "dipole_D": 1.29, "symmetry_number": 1}, "Rh((CH3)3CNH)(CO)2": {"spin": "singlet", "reacting_bonds": ["Rh–N 1.91 Å, order 0.88"], "charges_e": ["Rh +0.22"], "dipole_D": 1.44, "symmetry_number": 1}, "HCl": {"spin": "singlet", "reacting_bonds": ["H–Cl 1.28 Å, order 0.99"], "dipole_D": 1.26, "symmetry_number": 1}}, "reaction_enthalpy_at_298_K_kJ_mol": {"ωB97M-V": 75.1, "PW6B95-D3(BJ)": 69.9, "PBE0-D3(BJ)": 66.8, "r²SCAN-D4": 55.3, "CCSD(T)": 53.2, "range": "21.9 kJ/mol, 34% of their mean size", "signs": "agree"}, "of_which_zero_point_kJ_mol": -12.5, "reaction_entropy_at_298_K_J_mol_K": -30.4, "ωB97M-V_reaction_free_energy_at_1_bar_kJ_mol": {"100 °C": 87.0, "200 °C": 90.9, "300 °C": 94.7, "400 °C": 98.5}, "paths": [{"whole_spin": "singlet", "tries": 72, "path": "The lowest found. A lower one may exist.", "stages": [{"no_barrier": "On the potential the free products can fall together into the reactants' complex with no barrier. ωB97X-D3(BJ) single points at 22 places on that approach, from +3 to -276 kJ/mol over those molecules in their lowest spins, show none over 4 kJ/mol, though one between two of them wouldn't show, and that functional and basis tend to bind more than ωB97M-V does."}], "lowest_complexes_found": [{"what": "the reactants' complex", "enthalpy_over_the_free_reactants_at_298_K_kJ_mol": {"ωB97M-V": -170.6, "PW6B95-D3(BJ)": -165.1, "PBE0-D3(BJ)": -170.0, "r²SCAN-D4": -172.1, "range": "7.0 kJ/mol, 4% of their mean size", "signs": "agree"}, "entropy_at_298_K_J_mol_K": -184.0, "parting": ["Rh–Cl 2.33 Å, order 0.70", "H–N 1.02 Å, order 0.93"], "forming": ["Rh–N 2.13 Å, order 0.40", "H–Cl 2.45 Å, order 0.06"], "charge_on_the_first_reactants_atoms_e": -0.24}]}], "rates": {"no_saddle": "The methods enter only by the reaction's free energy, so their agreement says nothing of the rate's error.", "°C": [100, 200, 300, 400], "log10_rate_constant_cm3_per_molecule_and_s": {"ωB97M-V": [-21.6, -19.4, -17.9, -16.9], "PW6B95-D3(BJ)": [-20.9, -18.8, -17.5, -16.5], "PBE0-D3(BJ)": [-20.4, -18.5, -17.2, -16.3], "r²SCAN-D4": [-18.8, -17.2, -16.1, -15.4], "CCSD(T)": [-18.5, -17.0, -16.0, -15.2], "range": [3.1, 2.4, 1.9, 1.7]}, "ωB97M-V_log10_chance_per_collision": [-12.1, -9.9, -8.5, -7.5], "ωB97M-V_limited_at_300_°C_by": "the products' parting, so this is only a ceiling, and the need to line up can make the real rate far lower"}, "doubts": ["Some of these results are doubtful; see the notes after them."], "notes_on_the_results": {"doubts": ["At 100 °C and 1 bar a complex's free energy in ωB97M-V is 101 kJ/mol under both the free reactants' and the products'. So once collisions have cooled it the pair can be held there, and the products may come far more slowly than this rate, which counts only free reactants."]}, "run_times": ["search over shapes, conformers and spins, with the learned potential OrbMol-v2, 4 runs (2 to 20 atoms): 10 to 87 s each on 4 vCPUs (AMD EPYC, Intel Xeon).", "ωB97X-D3(BJ) relaxations and vibrations, and single points in four functionals, in PySCF (6 atoms): 1,873 s on 16 vCPUs (AMD EPYC).", "ωB97X-D3(BJ) relaxations and vibrations, and single points in four functionals, in PySCF, 2 runs (2 to 16 atoms): 8 to 340 s each on 4 vCPUs (AMD EPYC).", "ωB97X-D3(BJ) relaxations and vibrations, and single points in four functionals, in PySCF (20 atoms): 2,596 s on 8 vCPUs (AMD EPYC).", "search for a reaction's path, with the learned potential OrbMol-v2 (22 atoms): 782 s on 16 vCPUs (AMD EPYC).", "ωB97X-D3(BJ) single points along a path, in PySCF (22 atoms): 672 s on 16 vCPUs (AMD EPYC).", "ωB97X-D3(BJ) relaxation of a complex, its vibrations, and single points in four functionals, in PySCF (22 atoms): 1,477 s on 16 vCPUs (AMD EPYC).", "CCSD(T) in a triple-zeta basis, and MP2 in that and a quadruple-zeta one, in PySCF (6 atoms): 564 s on 8 vCPUs (AMD EPYC).", "CCSD(T) in a triple-zeta basis, and MP2 in that and a quadruple-zeta one, in PySCF (16 atoms): 439 s on 16 vCPUs (AMD EPYC).", "CCSD(T) in a triple-zeta basis, and MP2 in that and a quadruple-zeta one, in PySCF (20 atoms): 7,908 s on 32 vCPUs (AMD EPYC).", "CCSD(T) in a triple-zeta basis, and MP2 in that and a quadruple-zeta one, in PySCF (2 atoms): 4 s on 4 vCPUs (AMD EPYC)."]}